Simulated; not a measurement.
{"formula": "MgZnAl", "space_group": "Pnma", "property": "plasma frequency and Fermi velocity", "method": {"name": "r²SCAN", "program": "The DFT code and BoltzTraP2 26.3.1", "known_error": "In our tests on 28 metals, its plasma frequencies missed the measured ones by 13% in the median and were mostly too high, most of all in the magnets Fe and FeSn, at 1.7 and 2.6 times the measured."}, "notes": ["BoltzTraP2 interpolated the bands from 1134 irreducible k-points. The sums over the Fermi surface are at 300 K, without spin–orbit coupling. The plasma frequency is Drude's, unscreened. All electrons are taken to have one mean free path λ, which isn't calculated. Correlations that make electrons heavier are left out."], "caution": "The crystal's structure or ground state is in some doubt; see the notes after the results.", "structure": {"cell": {"a": 6.666, "b": 4.091, "c": 7.733}, "sites": [["Mg", "4c", 0.0315, 0.25, 0.1676], ["Zn", "4c", 0.2635, 0.25, 0.8602], ["Al", "4c", 0.1444, 0.25, 0.5473]], "relaxed_in": "r²SCAN", "starting_structure": "a guess, made by putting other elements into another crystal's structure, and relaxing or resizing it with learned potentials"}, "values": {"plasma_frequency_eV": 5.84, "rms_fermi_velocity_1e5_m_per_s": 9.41, "resistivity_times_mean_free_path_1e-16_ohm_m2": 14.4, "lowest_plasma_frequency_eV": 4.43, "highest_plasma_frequency_eV": 6.66, "resistivity_times_mean_free_path_along_best_axis_1e-16_ohm_m2": 11.3, "resistivity_times_mean_free_path_along_worst_axis_1e-16_ohm_m2": 23.2}, "ground_state": {"method": "r²SCAN", "program": "dft", "energy_above_hull_meV_per_atom": 2, "magnetic_order": "none"}, "notes_on_the_results": {"notes": ["The plasma frequency is 6.66 eV along b, 6.19 along a and 4.43 along c, with a root mean square of 5.84. On their own k-mesh, these sums have 0.26 states per eV and atom at the Fermi level.", "The resistivity times λ is 11.3 × 10⁻¹⁶ Ω m² along b, 13.1 along a and 23.2 along c, with a harmonic mean of 14.4.", "The remaining notes are on the crystal's structure and ground state.", "Learned potentials relaxed some other structures of this formula and put them higher, and DFT didn't calculate them, so one may still be lower."]}, "run_times": {"this_property": ["r²SCAN single point with band energies, 7 runs (12 atoms, 224 k-points): from 8 s (bands at 69 k-points) to 30 s (bands at 1,134 k-points) on 16 vCPUs (AMD EPYC), summing to 97 s.", "BoltzTraP2, band interpolation and Boltzmann transport, 4 runs (12 atoms, 8 bands): from 10 s (168 irreducible k-points) to 17 s (1,134 irreducible k-points) on 4 vCPUs (AMD EPYC), summing to 50 s.", "Together these used 29 vCPU-minutes."]}}